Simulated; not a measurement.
{"formula": "Lu6RuO12", "space_group": "R-3", "property": "plasma frequency and Fermi velocity", "method": {"name": "r²SCAN", "program": "The DFT code and BoltzTraP2 26.3.1", "known_error": "In our tests on 28 metals, its plasma frequencies missed the measured ones by 13% in the median and were mostly too high, most of all in the magnets Fe and FeSn, at 1.7 and 2.6 times the measured."}, "notes": ["BoltzTraP2 interpolated the bands from 426 irreducible k-points. The sums over the Fermi surface are at 300 K, without spin–orbit coupling. The plasma frequency is Drude's, unscreened. All electrons are taken to have one mean free path λ, which isn't calculated. Correlations that make electrons heavier are left out.", "These are the figures of the magnetic order that is given, and can change much with that order.", "The remaining notes are on the crystal's structure and ground state.", "Without a U, r²SCAN can turn an insulating oxide or halide with moments into a metal.", "r²SCAN can give a metal moments that are too large, or that the real one lacks, and can choose the wrong order."], "caution": "The crystal's structure or ground state is in some doubt; see the notes after the results.", "structure": {"cell": {"a": 9.555, "c": 9.088}, "sites": [["Lu", "18f", 0.0436, 0.2567, 0.6453], ["Ru", "3a", 0, 0, 0], ["O", "18f", 0.0326, 0.2217, 0.3992], ["O", "18f", 0.0392, 0.1895, 0.8875]], "relaxed_in": "r²SCAN", "starting_structure": "a guess, made by putting other elements into another crystal's structure, and relaxing or resizing it with learned potentials"}, "values": {"plasma_frequency_eV": 0.93, "rms_fermi_velocity_1e5_m_per_s": 0.87, "resistivity_times_mean_free_path_1e-16_ohm_m2": 52.5, "lowest_plasma_frequency_eV": 0.92, "highest_plasma_frequency_eV": 0.96, "resistivity_times_mean_free_path_along_best_axis_1e-16_ohm_m2": 50.0, "resistivity_times_mean_free_path_along_worst_axis_1e-16_ohm_m2": 53.8, "spin_polarisation_of_current_percent": 100}, "ground_state": {"method": "r²SCAN", "program": "dft", "energy_above_hull_meV_per_atom": 3, "magnetic_order": "ferromagnetic"}, "notes_on_the_results": {"notes": ["The plasma frequency is 0.92 eV in the ab plane and 0.96 along c, with a root mean square of 0.93.", "The resistivity times λ is 53.8 × 10⁻¹⁶ Ω m² in the ab plane and 50.0 along c, with a harmonic mean of 52.5.", "The mean plasma frequency is 0.93 eV for the majority spin and 0.03 eV for the minority spin, which add in squares. In these sums the two spins have 0.55 and 0.00 states per eV and atom. With one relaxation time, the current's spin polarisation is 100%, in favour of the majority spin.", "The remaining notes are on the crystal's structure and ground state.", "The Ru ions lie on a symmetry axis and, by a rough count from the net moment, may have their d level partly filled. Uniform strains that split it led to no clearly lower state, but no run started from a Jahn–Teller distortion that alternates from ion to ion. So r²SCAN could have missed a gap that needs such a distortion, or an order of the orbitals or charges.", "The ground state's Fermi level lies about 0.1 eV below a gap of about 1.1 eV, with 1 hole between them for every 19 atoms.", "The ground state leaves out spin–orbit coupling, which is strong on Ru, and can change or remove the moments, and with them the order and any gap."]}, "run_times": {"this_property": ["r²SCAN single point with band energies, 8 runs (19 atoms, 8×8×8 k-mesh, spin-polarised): from 80 s (bands at 56 k-points) to 2.1 min (bands at 213 k-points) on 16 vCPUs (AMD EPYC), summing to 14 min.", "BoltzTraP2, band interpolation and Boltzmann transport, 3 runs (19 atoms, 9 bands): from 4 s (56 irreducible k-points) to 4 s (426 irreducible k-points) on 4 vCPUs (Intel Xeon), summing to 12 s.", "Together these used 3.9 vCPU-hours."]}}